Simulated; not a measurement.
{"interface": "coincidence interface of NiAl(110) with Ru(0001)", "series": ["Clean interfaces of NiAl(110) with liners and caps", "Clean interfaces of conductors with Ru(0001)"], "method": "Plane-wave PAW r²SCAN in our DFT code, at 0 K, with a smooth cutoff centred on 480 eV. The cell is a superlattice of 172 atoms and 93 Å², with no vacuum. The wire, NiAl, has its own lattice, and its partner is strained to fit. The atoms and the period were relaxed with 3×2 k-points in the plane and 0.25 eV of Gaussian smearing. The works are from single points with 5×4 k-points and 0.2 eV, extrapolated to no smearing, each with a search for lower electronic states, magnetic ones included. The superlattice's k-points are staggered along z on purpose, for which our DFT code can warn of an asymmetric mesh. A parted cell has 13 Å of vacuum and a dipole correction, and was shaken and relaxed, with the atoms at the superlattice's second interface held. No reconstruction of a bare face was searched for. r²SCAN+rVV10, PBEsol and RPBE are single points on those structures, scaled to their own volumes of NiAl.", "search": "The learned potentials PET-MAD-XS and PET-MAD proposed forms of a slab, in three independent searches. They made 96 relaxations and 176 short anneals, over translations of one crystal and over the number of NiAl formula units at the interface. DFT's low forms then had 4 anneals of 20 ps on another learned potential. The orientation and the partner's termination were chosen, and not searched. The interface was kept sharp, so mixing and reaction weren't tried. The wire's termination was chosen too, and it kept its formula, though a real interface may be richer in one of its elements. r²SCAN relaxed 9 of the forms. The lowest (on the finer mesh, where several were close), or a more symmetric one within 0.03 eV of it, was closed into the superlattice, whose second interface is as cut. That was relaxed again when shaken. Nothing there was over 0.05 eV lower.", "known_errors": "On the same structures of nine interfaces with small repeats and no magnetic metal, two of them with compound wires, VASP's r²SCAN (with rVV10 for one), on other k-points, gave works of separation within 0.05 J/m², and within 1.4%, of our DFT code's. In 12 interfaces with elemental wires that were drawn at random, and in five on SiO2, further anneals of twice the length, from another seed, found no form over 0.05 eV lower. No conductor's thickness was tested. A real liner is often amorphous, off its formula, oxidised or mixed with the wire, and a small cell has no widely spaced misfit dislocations.", "lab_check": "This sort missed its lab check, of works of adhesion. Differences between pairs were off by 1.35 J/m², or 143% of their measured size. Ours was the weakest of the one to three interfaces that we calculated for a pair. Those are at 0 K, and their bare faces can be far more reactive than real ones, while most measurements were made hot.", "works": {"about": "The work of adhesion parts the two materials, and leaves a perfect face of NiAl. It's also the work of separation. The last work parts the wire itself, and leaves its 16 nearest atoms in the cell on the partner, in the nearest minimum.", "work_of_adhesion_J_m2": {"r²SCAN": 3.7, "r²SCAN+rVV10": 4.31, "PBEsol": 3.94, "RPBE": 3.09}, "work_of_parting_within_the_wire_J_m2": {"r²SCAN": 3.58, "r²SCAN+rVV10": 4.09, "PBEsol": 3.66, "RPBE": 2.92}, "weaker_cut_by_the_works_of_separation_and_of_parting": {"within the wire": ["r²SCAN", "r²SCAN+rVV10", "PBEsol", "RPBE"]}}, "r²SCAN": {"surface_cells_of_wire_and_partner": [8, 15], "angle_between_their_shortest_lattice_vectors_deg": 30.0, "wire_strain_percent": 0, "partner_principal_strains_percent": [-0.2, -2.2], "wire_thickness_A": 14.3, "partner_thickness_A": 8.7, "wire_atoms_in_a_full_layer": 16, "wire_atoms_added_at_the_interface": 0, "wires_outer_layers": [{"atoms": 16, "spacing_from_the_partners_first_layer_A": 2.24}], "pairs_across_the_interface": {"Al-Ru": {"shortest_A": 2.43, "within_3.2_A": {"pairs_per_nm2": 25.9, "mean_A": 2.75}}, "Ni-Ru": {"shortest_A": 2.44, "within_3.24_A": {"pairs_per_nm2": 24.8, "mean_A": 2.77}}}, "layers": {"the wire's first layer": {"Al": {"atoms": 8, "bader_charge_e": 1.93, "range_of_heights_A": 0.01}, "Ni": {"atoms": 8, "bader_charge_e": -1.41, "range_of_heights_A": 0.22}}, "the partner's first layer": {"Ru": {"atoms": 15, "bader_charge_e": -0.32, "range_of_heights_A": 0.12}}, "the wire's middle": {"Al": {"atoms": 8, "bader_charge_e": 1.94}, "Ni": {"atoms": 8, "bader_charge_e": -1.92}}, "the partner's middle": {"Ru": {"atoms": 30, "bader_charge_e": 0.02}}}, "work_functions_of_the_bare_faces_eV": {"wire": 4.83, "partner, as strained": 5.04}, "with_more_or_fewer_of_the_wires_atoms": {"about": "These are on the relaxations' mesh, with atoms taken from or given to bulk NiAl. The search's slabs have only about 8 Å of the wire, with a free face, and could slide and rebuild.", "lowest_slab_found_by_atoms_added_eV": {"-2": 1.22, "0": 0.0, "+2": 4.8, "+14": 1.64, "+16": 1.34}}}, "structure": {"about": "The superlattice's repeat, relaxed in r²SCAN, in Å. The interface is at z = 11.50, with the wire below it, and x is the wire's [001].", "cell": [[0.0, -8.099, 0.0], [11.454, 4.05, 0.0], [-1.27, 0.0, 22.998]], "atoms": ["Al 1.230 0.000 0.200", "Ni 11.274 -2.014 0.205", "Ni 11.274 2.015 0.205", "Ni 8.421 -2.015 0.207", "Ni 8.421 2.016 0.207", "Al 7.006 -4.049 0.217", "Al 9.849 0.000 0.218", "Ni 2.683 -2.002 0.235", "Ni 2.683 -6.097 0.235", "Ni 5.563 -2.042 0.237", "Ni 5.563 -6.057 0.237", "Al 4.133 0.000 0.260", "Al 4.123 -4.049 0.279", "Al 1.244 -4.049 0.300", "Al 9.843 -4.049 0.302", "Al 7.001 0.000 0.313", "Ni 2.679 0.000 2.250", "Al 9.847 2.024 2.264", "Al 9.847 -2.023 2.264", "Al 1.250 -2.021 2.265", "Al 1.250 -6.078 2.265", "Ni 5.566 -4.049 2.266", "Al 6.991 2.029 2.272", "Al 6.991 -2.028 2.272", "Al 4.121 -6.074 2.274", "Al 4.121 -2.024 2.274", "Ni 11.283 -4.049 2.275", "Ni 11.265 0.000 2.283", "Ni 8.409 -4.049 2.285", "Ni 8.431 0.000 2.286", "Ni 2.687 -4.049 2.291", "Ni 5.553 0.000 2.291", "Al 1.260 0.000 4.293", "Ni 2.687 -6.069 4.298", "Ni 2.687 -2.030 4.298", "Al 4.109 0.000 4.298", "Ni -0.177 -2.023 4.299", "Ni -0.177 -6.075 4.299", "Al 9.848 -4.049 4.301", "Al 1.251 -4.049 4.301", "Al 4.131 -4.049 4.304", "Ni 5.553 2.019 4.304", "Ni 5.553 -2.018 4.304", "Al 9.846 0.000 4.304", "Al 6.991 0.000 4.305", "Ni 8.417 2.028 4.305", "Ni 8.417 -2.027 4.305", "Al 6.977 -4.049 4.308", "Ni 5.551 0.000 6.312", "Ni -0.166 0.000 6.315", "Ni 2.689 -4.049 6.316", "Ni -0.188 -4.049 6.320", "Ni 8.412 -4.049 6.324", "Ni 2.671 0.000 6.327", "Al 4.115 -2.027 6.330", "Al 4.115 -6.072 6.330", "Ni 8.429 0.000 6.330", "Al 1.250 -6.077 6.333", "Al 1.250 -2.022 6.333", "Al 6.988 -2.028 6.337", "Al 6.988 2.029 6.337", "Al 9.849 -2.023 6.339", "Al 9.849 2.024 6.339", "Ni 5.554 -4.049 6.358", "Al 1.244 -4.049 8.292", "Al 9.857 -4.049 8.296", "Al 4.107 0.000 8.307", "Al 6.990 0.000 8.313", "Ni 5.551 -2.048 8.363", "Ni 5.551 2.048 8.363", "Al 4.098 -4.049 8.365", "Ni 2.676 -2.009 8.376", "Ni 2.676 -6.090 8.376", "Al 1.238 0.000 8.385", "Al 9.855 0.000 8.390", "Ni 8.424 -2.009 8.391", "Ni 8.424 2.009 8.391", "Al 7.010 -4.049 8.392", "Ni -0.179 -6.070 8.399", "Ni -0.179 -2.029 8.399", "Ni 5.540 0.000 10.184", "Ni 2.567 -4.049 10.268", "Ni 8.593 -4.049 10.319", "Ni 5.512 -4.049 10.371", "Ni -0.397 0.000 10.376", "Ni 2.853 0.000 10.385", "Ni 0.074 -4.049 10.386", "Ni 8.196 0.000 10.405", "Al 1.285 -1.836 10.416", "Al 1.285 -6.263 10.416", "Al 9.830 1.809 10.418", "Al 9.830 -1.809 10.418", "Al 4.136 -6.011 10.426", "Al 4.136 -2.088 10.426", "Al 6.948 2.115 10.427", "Al 6.948 -2.115 10.427", "Ru 10.046 0.000 12.523", "Ru 0.960 0.000 12.537", "Ru 3.272 -4.049 12.606", "Ru 7.727 -4.049 12.617", "Ru 5.505 -5.402 12.628", "Ru 5.505 -2.696 12.628", "Ru 5.501 0.000 12.632", "Ru 3.173 1.319 12.633", "Ru 3.173 -1.318 12.633", "Ru 0.886 -5.322 12.638", "Ru 0.886 -2.777 12.638", "Ru 10.088 -2.766 12.641", "Ru 10.088 2.767 12.641", "Ru 7.823 -1.339 12.642", "Ru 7.823 1.340 12.642", "Ru 3.953 0.000 14.718", "Ru -0.638 -5.400 14.719", "Ru -0.638 -2.699 14.719", "Ru 8.534 -2.710 14.724", "Ru 8.534 2.710 14.724", "Ru 1.691 -4.049 14.728", "Ru 6.251 -1.338 14.732", "Ru 6.251 1.338 14.732", "Ru 1.652 -6.743 14.738", "Ru 1.652 -1.355 14.738", "Ru 3.953 -5.402 14.744", "Ru 3.953 -2.697 14.744", "Ru 6.223 -4.049 14.754", "Ru 8.530 0.000 14.775", "Ru -0.609 0.000 14.780", "Ru 10.062 0.000 16.815", "Ru 7.746 -4.049 16.837", "Ru 0.919 0.000 16.843", "Ru 5.489 -5.407 16.860", "Ru 5.489 -2.692 16.860", "Ru 3.186 1.347 16.862", "Ru 3.186 -1.347 16.862", "Ru 0.894 -5.387 16.872", "Ru 0.894 -2.712 16.872", "Ru 3.200 -4.049 16.875", "Ru 7.785 -1.352 16.876", "Ru 7.785 1.352 16.876", "Ru 10.067 -2.707 16.880", "Ru 10.067 2.708 16.880", "Ru 5.460 0.000 16.883", "Ru -0.677 -5.373 18.952", "Ru -0.677 -2.726 18.952", "Ru 6.266 -1.284 18.962", "Ru 6.266 1.284 18.962", "Ru 8.524 -2.778 18.964", "Ru 8.524 2.779 18.964", "Ru 1.664 -4.049 18.965", "Ru 3.961 -5.382 18.971", "Ru 3.961 -2.716 18.971", "Ru 1.626 -6.744 18.972", "Ru 1.626 -1.355 18.972", "Ru 3.888 0.000 18.987", "Ru -0.582 0.000 19.011", "Ru 6.165 -4.049 19.039", "Ru 8.530 0.000 19.089", "Al 0.025 -6.211 21.174", "Al 0.025 -1.888 21.174", "Al 2.852 -2.006 21.175", "Al 2.852 -6.093 21.175", "Al 5.677 -2.179 21.181", "Al 5.677 2.179 21.181", "Al 8.580 -1.798 21.186", "Al 8.580 1.799 21.186", "Ni 10.258 0.000 21.193", "Ni 6.904 0.000 21.210", "Ni 1.526 0.000 21.223", "Ni 4.167 -4.049 21.225", "Ni 9.785 -4.049 21.240", "Ni 7.336 -4.049 21.246", "Ni 4.363 0.000 21.380", "Ni 1.392 -4.049 21.402"]}, "run_times": ["search for the interface's forms with the learned potentials PET-MAD-XS and PET-MAD, 3 runs (124 atoms): 515 to 1,298 s each on 16 vCPUs (AMD EPYC).", "r²SCAN relaxation of a bulk crystal, in our DFT code, 2 runs (2 atoms): 6 to 10 s each on 8 vCPUs (AMD EPYC).", "r²SCAN relaxation, in our DFT code, 7 runs (122 to 172 atoms): 102 to 283 s each on 16 vCPUs (AMD EPYC).", "r²SCAN relaxation, in our DFT code, 6 runs (124 to 172 atoms): 8 to 18 s each on one H200.", "anneals by molecular dynamics, and relaxations with a learned potential, and not DFT (124 atoms): 400 s on one shared H100.", "r²SCAN relaxation, in our DFT code (124 atoms): 12 s on one H100.", "search for the second interface's translation with the learned potential PET-MAD (172 atoms): 44 s on 8 vCPUs (Intel Xeon).", "r²SCAN single point, in our DFT code, 3 runs (172 atoms): 62 to 88 s each on one H200.", "r²SCAN+rVV10 relaxation of a bulk crystal, in our DFT code (2 atoms): 8 s on 8 vCPUs (AMD EPYC).", "r²SCAN+rVV10 single point, in our DFT code, 3 runs (172 atoms): 62 to 87 s each on one H200.", "PBEsol relaxation of a bulk crystal, in our DFT code (2 atoms): 7 s on 8 vCPUs (AMD EPYC).", "PBEsol single point, in our DFT code, 2 runs (172 atoms): 30 to 44 s each on one H200.", "RPBE relaxation of a bulk crystal, in our DFT code (2 atoms): 8 s on 8 vCPUs (AMD EPYC).", "RPBE single point, in our DFT code, 3 runs (172 atoms): 33 to 49 s each on one H200.", "PBEsol single point, in our DFT code (172 atoms): 44 s on one H100."]}